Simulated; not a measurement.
{"formula": "Ac3O4At", "space_group": "P4/mmm", "property": "orbital make-up of the electronic states", "method": {"name": "r²SCAN, with Löwdin's projections of the states", "program": "our DFT code", "known_error": "In our tests on 61 crystals, our DFT code and VASP agreed within 0.05 eV on a centre and 1 point on a share nine times in ten, but another choice of orbitals often changes a share by 10 to 60% of itself, and typically moves a centre by 0.1 eV, or by 0.3 for an early metal's d and 0.7 for a metal's p."}, "notes": ["Our DFT code projects the states on free atoms' orbitals, made orthogonal by Löwdin's method, and our own script averages over energy, so counts and shares are approximate.", "A shell's centre is the mean energy of the middle 80% of its filled states, over all its element's atoms, and its marks are the means around their 10% and 90% points. Its count includes its share of the bonds, so a formally empty shell has one too.", "What a shell has below the lowest energy that is counted, as in the 2s bands of N, O and F, is left out, so its count can be short.", "Energies are from the valence-band top, and states are counted down to −12 eV. A shell may have gaps between its marks, so its centre is a mean and needn't be a level. Weight in a distant band can pull a mark far out, and the centre too.", "The shares of the highest filled and the lowest empty state are means over any states that are degenerate with them. Those within 0.3 eV can differ, since a flatter band nearby can outweigh that state.", "The d shell of Ac is wide enough to take in part of the neighbours' states, so its weight in the filled states can be too high.", "The f shell of Ac is empty in the free atom, so its count is mixed in from other states, and its weight in the filled states depends much on the projection.", "These states are calculated without spin–orbit coupling, which would split At 6p.", "The remaining notes are on the crystal's structure and ground state.", "Nearly all the compounds of At from which the hull is built are copies of like elements' compounds, so a missing competing phase is likelier than usual.", "Spin–orbit coupling, left out unless a result names it, is strong in At. In our r²SCAN tests it raised four astatides' formation energies by 0.2 eV per At atom, lowered KAtF₄'s by as much, and narrowed the astatides' gaps by up to 0.9 eV.", "The gap in r²SCAN is typically 20 to 30% too narrow, by our tests.", "With spin–orbit coupling a gap in r²SCAN is usually too narrow, so it needn't be nearer the real one than the gap without."], "caution": "Some of these results are doubtful; see the notes after them.", "structure": {"cell": {"a": 4.289, "c": 10.311}, "sites": [["Ac", "1a", 0, 0, 0], ["Ac", "2h", 0.5, 0.5, 0.2523], ["O", "4i", 0, 0.5, 0.1491], ["At", "1b", 0, 0, 0.5]], "relaxed_in": "r²SCAN", "starting_structure": "a guess, made by putting other elements into another crystal's structure, with its cell estimated from like compounds, by learned potentials and a fit to DFT's volumes"}, "values": {"filled_shells": {"Ac 6d": {"electrons_per_atom": 1.2, "centre_eV": -1.6, "lower_mark_eV": -3.4, "upper_mark_eV": -0.7}, "Ac 5f": {"electrons_per_atom": 0.4, "centre_eV": -1.01, "lower_mark_eV": -3.8, "upper_mark_eV": -0.2}, "O 2p": {"electrons_per_atom": 4.7, "centre_eV": -1.03, "lower_mark_eV": -2.1, "upper_mark_eV": -0.2}, "At 6p": {"electrons_per_atom": 5.2, "centre_eV": -1.85, "lower_mark_eV": -2.8, "upper_mark_eV": -0.8}}, "shares_within_0.3_eV_of_the_valence_band_top_percent": {"O 2p": 85, "Ac 5f": 6, "Ac 6d": 2, "At 6p": 2, "the rest": 4}, "shares_within_0.3_eV_of_the_conduction_band_bottom_percent": {"Ac 6d": 25, "O 2p": 2, "At 6p": 1, "Ac 5f": 1, "the rest": 70}, "shares_of_the_highest_filled_state_percent": {"O 2p": 90, "Ac 5f": 6, "the rest": 4}, "shares_of_the_lowest_empty_state_percent": {"Ac 6d": 23, "O 2p": 1, "Ac 5f": 1, "the rest": 75}}, "ground_state": {"method": "r²SCAN", "program": "our DFT code", "energy_above_hull_meV_per_atom": 0, "magnetic_order": "none"}, "notes_on_the_results": {"notes": ["The rest of the states lies in shells that aren't named, such as most elements' outer s, or in no orbital, as between the atoms. At the conduction-band bottom it is so large that the named shells are a poor description. Most metals' empty p shells aren't projected on, so their neighbours' counts and shares take in part of that weight."]}, "run_times": {"this_property": ["Our DFT code, r²SCAN single point with density of states (8 atoms, 108 k-points, 1,014-point k-mesh for the density of states): 16 s on 16 vCPUs (Intel Xeon)."]}}